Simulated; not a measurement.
{"formula": "Fr2LiBiI6", "space_group": "Fm-3m", "property": "band gap", "method": {"name": "HSE06, without phonons or spin–orbit coupling, but for the values that name the coupling", "program": "dft", "known_error": "In our tests on 56 compounds of Tl, Pb or Bi, HSE06 without spin–orbit coupling missed the measured gap by 0.5 eV on average, and was usually too wide."}, "notes": ["The change that spin–orbit coupling makes to the gap is from HSE06 made self-consistent with it.", "In our tests on 16 gaps under 4 eV, HSE06 with the coupling was 0.2 eV narrower than measured on average, and it can be 1 eV narrower in an ionic crystal.", "The remaining notes are on the crystal's structure and ground state.", "Nearly all the compounds of Fr from which the hull is built are copies of like elements' compounds, so a missing competing phase is likelier than usual."], "values": {"band_gap_eV": 2.79, "gap_type": "indirect", "valence_top_at": "Γ", "conduction_bottom_at": "L", "least_direct_gap_eV": 3.11, "least_direct_gap_at": "L", "band_gap_with_spin_orbit_eV": 1.96, "gap_type_with_spin_orbit": "direct, or nearly so", "least_direct_gap_with_spin_orbit_eV": 1.96}, "structure": {"cell": {"a": 11.988}, "sites": [["Fr", "8c", 0.25, 0.25, 0.25], ["Li", "4a", 0, 0, 0], ["Bi", "4b", 0.5, 0.5, 0.5], ["I", "24e", 0.2454, 0, 0]], "relaxed_in": "r²SCAN+rVV10", "starting_structure": "a guess, made by putting other elements into another crystal's structure, with its cell estimated from like compounds, by learned potentials and a fit to DFT's volumes"}, "ground_state": {"method": "r²SCAN+rVV10", "program": "dft", "energy_above_hull_meV_per_atom": 18, "band_gap_eV": 2.36, "band_gap_with_spin_orbit_eV": 1.58, "magnetic_order": "none"}, "run_times": {"this_property": ["HSE06 single point with band energies (10 atoms, 3×3×3 k-mesh, bands at 4 k-points): 38 s on 32 vCPUs (Intel Xeon).", "HSE06 single point (10 atoms, 2×2×2 k-mesh): 12 s on 16 vCPUs (Intel Xeon).", "HSE06+SOC single point (10 atoms, 2×2×2 k-mesh): 3.8 min on 32 vCPUs (Intel Xeon).", "Together these used 2.4 vCPU-hours."]}}